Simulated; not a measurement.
{"series": "Selective deposition: SiH₃(NSi₂H₆) [trisilylamine] on a layer of BuSH [butanethiol] on each surface", "what_changes": "the surface", "about": "These values are gathered from the members' own records, and the series may have further members that aren't given here. A pair of members is compared in the methods that have both. The methods disagree on it if two put it in opposite orders, each by more than any stated margin, and it's otherwise too close to tell if one is within that margin. Signs are counted likewise. A percentage is null where the mean size is within the margin. Agreement between methods doesn't show that they're right.", "quantities": [{"quantity": "the whole precursor's adsorption energy on the full layer, in eV", "methods_and_checks": ["Plane-wave PAW DFT on slabs in the DFT code. Learned potentials proposed the structures, r²SCAN+rVV10 converged them, and any other method is a single point on those. Energies have no zero-point terms. Each member has the fastest of its searched reactions, by transition-state theory at 250 °C and 10 Pa, so the sort can change along the series. A product can fall back until its by-product leaves, or until a further step uses it up, which is assumed to take a second. An H atom that splits off an arriving molecule on a metal is assumed not to return. The layer is one packing in a small periodic cell, on an ideal slab, and a missing molecule repeats in every cell. A real layer has a range of gaps, and boundaries and dirt, and can spread aside to make room. A co-reactant can also change it, as by hydrolysing a silane's remaining ligands. So these numbers don't say whether a real film grows. No barrier in a layer has been checked against a measurement. Forty cases on layers were searched again, from another seed and with twice the effort. In r²SCAN+rVV10, 76 bound states moved by 0.06 eV on average (5% of the binding), and three were lower by 0.2 to 0.9 eV. 126 reactions' tops moved by 0.15 eV (13% of their mean distance from the gas's level): 12 were lower by 0.2 to 1.3 eV, and 14 higher by 0.2 to 1.0. So the fastest rate at 250 °C moved over a hundredfold on 17 of 75 faces. Both searches share their potentials and their rules for sites, and can miss the same path. These are calculated steps on ideal slabs, and no forecast of whether or where a film grows, even where the methods agree. A rule that we built on such steps called 22 of 50 published cases of selective deposition rightly (44%), where always saying “no selectivity” gets 25."], "members": [{"member": "bare TiN(100)", "r²SCAN+rVV10": -0.32, "rev-vdW-DF2": -0.3, "optB88-vdW": -0.46}, {"member": "bare W(110)", "r²SCAN+rVV10": -0.29, "rev-vdW-DF2": -0.29, "optB88-vdW": -0.44}]}, {"quantity": "the energy of the fastest reaction's top on the full layer, from the reactants, in eV", "methods_and_checks": ["Plane-wave PAW DFT on slabs in the DFT code. Learned potentials proposed the structures, r²SCAN+rVV10 converged them, and any other method is a single point on those. Energies have no zero-point terms. Each member has the fastest of its searched reactions, by transition-state theory at 250 °C and 10 Pa, so the sort can change along the series. A product can fall back until its by-product leaves, or until a further step uses it up, which is assumed to take a second. An H atom that splits off an arriving molecule on a metal is assumed not to return. The layer is one packing in a small periodic cell, on an ideal slab, and a missing molecule repeats in every cell. A real layer has a range of gaps, and boundaries and dirt, and can spread aside to make room. A co-reactant can also change it, as by hydrolysing a silane's remaining ligands. So these numbers don't say whether a real film grows. No barrier in a layer has been checked against a measurement. Forty cases on layers were searched again, from another seed and with twice the effort. In r²SCAN+rVV10, 76 bound states moved by 0.06 eV on average (5% of the binding), and three were lower by 0.2 to 0.9 eV. 126 reactions' tops moved by 0.15 eV (13% of their mean distance from the gas's level): 12 were lower by 0.2 to 1.3 eV, and 14 higher by 0.2 to 1.0. So the fastest rate at 250 °C moved over a hundredfold on 17 of 75 faces. Both searches share their potentials and their rules for sites, and can miss the same path. These are calculated steps on ideal slabs, and no forecast of whether or where a film grows, even where the methods agree. A rule that we built on such steps called 22 of 50 published cases of selective deposition rightly (44%), where always saying “no selectivity” gets 25."], "members": [{"member": "bare TiN(100)", "note": "[C₄H₉S]* + SiH₃(NSi₂H₆) → NSi₂H₆* + [C₄H₉S]SiH₃, where the inhibitor's group is in square brackets. Its top is a constrained structure, and no saddle.", "r²SCAN+rVV10": 4.24, "rev-vdW-DF2": 4.4, "optB88-vdW": 4.35}]}, {"quantity": "the whole precursor's adsorption energy on the layer with one molecule missing, in eV", "methods_and_checks": ["Plane-wave PAW DFT on slabs in the DFT code. Learned potentials proposed the structures, r²SCAN+rVV10 converged them, and any other method is a single point on those. Energies have no zero-point terms. Each member has the fastest of its searched reactions, by transition-state theory at 250 °C and 10 Pa, so the sort can change along the series. A product can fall back until its by-product leaves, or until a further step uses it up, which is assumed to take a second. An H atom that splits off an arriving molecule on a metal is assumed not to return. The layer is one packing in a small periodic cell, on an ideal slab, and a missing molecule repeats in every cell. A real layer has a range of gaps, and boundaries and dirt, and can spread aside to make room. A co-reactant can also change it, as by hydrolysing a silane's remaining ligands. So these numbers don't say whether a real film grows. No barrier in a layer has been checked against a measurement. Forty cases on layers were searched again, from another seed and with twice the effort. In r²SCAN+rVV10, 76 bound states moved by 0.06 eV on average (5% of the binding), and three were lower by 0.2 to 0.9 eV. 126 reactions' tops moved by 0.15 eV (13% of their mean distance from the gas's level): 12 were lower by 0.2 to 1.3 eV, and 14 higher by 0.2 to 1.0. So the fastest rate at 250 °C moved over a hundredfold on 17 of 75 faces. Both searches share their potentials and their rules for sites, and can miss the same path. These are calculated steps on ideal slabs, and no forecast of whether or where a film grows, even where the methods agree. A rule that we built on such steps called 22 of 50 published cases of selective deposition rightly (44%), where always saying “no selectivity” gets 25."], "members": [{"member": "bare TiN(100)", "r²SCAN+rVV10": -0.38, "rev-vdW-DF2": -0.38, "optB88-vdW": -0.56}, {"member": "bare W(110)", "r²SCAN+rVV10": -0.4, "rev-vdW-DF2": -0.39, "optB88-vdW": -0.58}]}, {"quantity": "the energy of the fastest reaction's top on the layer with one molecule missing, from the reactants, in eV", "methods_and_checks": ["Plane-wave PAW DFT on slabs in the DFT code. Learned potentials proposed the structures, r²SCAN+rVV10 converged them, and any other method is a single point on those. Energies have no zero-point terms. Each member has the fastest of its searched reactions, by transition-state theory at 250 °C and 10 Pa, so the sort can change along the series. A product can fall back until its by-product leaves, or until a further step uses it up, which is assumed to take a second. An H atom that splits off an arriving molecule on a metal is assumed not to return. The layer is one packing in a small periodic cell, on an ideal slab, and a missing molecule repeats in every cell. A real layer has a range of gaps, and boundaries and dirt, and can spread aside to make room. A co-reactant can also change it, as by hydrolysing a silane's remaining ligands. So these numbers don't say whether a real film grows. No barrier in a layer has been checked against a measurement. Forty cases on layers were searched again, from another seed and with twice the effort. In r²SCAN+rVV10, 76 bound states moved by 0.06 eV on average (5% of the binding), and three were lower by 0.2 to 0.9 eV. 126 reactions' tops moved by 0.15 eV (13% of their mean distance from the gas's level): 12 were lower by 0.2 to 1.3 eV, and 14 higher by 0.2 to 1.0. So the fastest rate at 250 °C moved over a hundredfold on 17 of 75 faces. Both searches share their potentials and their rules for sites, and can miss the same path. These are calculated steps on ideal slabs, and no forecast of whether or where a film grows, even where the methods agree. A rule that we built on such steps called 22 of 50 published cases of selective deposition rightly (44%), where always saying “no selectivity” gets 25."], "members": [{"member": "bare TiN(100)", "note": "SiH₃(NSi₂H₆) → SiH₂(NSi₂H₆)* + H*.", "r²SCAN+rVV10": 1.18, "rev-vdW-DF2": 1.3, "optB88-vdW": 1.15}, {"member": "bare W(110)", "note": "SiH₃(NSi₂H₆) → SiH₂(NSi₂H₆)* + H*, where the product has changes beyond this equation (1 more H parted from the Si). Its top is a constrained structure, and no saddle. Somewhere on its path other bonds changed too, or an inhibitor was pushed up.", "r²SCAN+rVV10": -0.04, "rev-vdW-DF2": 0.04, "optB88-vdW": -0.29}]}]}